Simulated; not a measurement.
{"material": "Pm-3m YZn(110) on I-42d AgAlTe₂(110)", "family": "metals on semiconductors and insulators", "design": {"substrate": "AgAlTe2", "film": "YZn", "fit": 1}, "method": "One abrupt interface between two stoichiometric slabs in vacuum, at 0 K, with the film strained to the substrate. Indices are on the axes of each space group's standard setting. Each crystal was relaxed beforehand in r²SCAN+rVV10 in VASP. The learned potential PET-MAD ranked its faces and endings, and with D3 chose the arrangement, and but for magnetic metals and some other magnets set the film's thinning and inner displacements and each slab's far face, which DFT holds as they are. r²SCAN+rVV10 in our DFT code (PAW, 480 eV, dipole correction) relaxed up to 6 Å on each side of the interface, and the same atoms of each slab alone, for up to three pairs of endings. The values are those of the pair with the highest work of separation less the cost of its two cuts, which is the potential's less what the bare slabs gain in DFT. Band edges are those of the unstrained bulk crystals in HSE06, plus any spin–orbit shift from r²SCAN in VASP, lined up by the atoms' potentials in each slab's middle, and followed to the interface along any field there.", "check_against_measurements": {"summary": "The barriers were compared with published measurements on 249 pairs, whatever face was measured and with a pair's two barriers related by its measured gap, and were 0.45 eV off for electrons and 0.53 for holes (root mean square), with the largest misses on wide gaps. Their differences between two substrates under one metal beat predicting none, though for electrons only narrowly without the gaps of over 5 eV, but those between two metals on one substrate didn't: they were 0.44 eV off against 0.38, though 70% of those measured at 0.2 eV or more had the right sign. The works were compared with those of 62 pairs, mostly from liquid drops on ceramics or glass and then raised by 28% (the median by which the solid metals' calculated surface energies exceed their liquids' measured surface tensions), and were 0.76 J/m² too high on average, most of all on nitrides, SiC and diamond, and their differences were worse than predicting none (1.04 against 0.54 J/m²). The dipole is unchecked. Where two metals' barriers were calculated to differ by 0.65 eV or more, the measured difference was typically a third of that, so a ranking of metals is the calculation's, and may not hold in real contacts. The 25 electron barriers that were calculated at 0.6 eV or less, with 1.5 eV or more for holes, were 0.5 eV too low on average. About a fifth of the library was added after this comparison: most of its magnets, ordered alloys and semimetals, every crystal of over 24 atoms, and those with Pr, Nd or a noble gas. Eleven electron barriers with those metals, seven of them Cr's, were then 0.77 eV off, or 0.43 without Cr on BN, which was 2.2 eV too low. Three more were stopped unfinished.", "properties": {"electron barrier": {"bar": "missed, with an error in a change of substrate of 0.63 eV, against a bar of 0.40 and 1.31 for predicting no change", "least_change_taken_as_resolved": "0.65 eV"}, "hole barrier": {"bar": "missed, with an error in a change of substrate of 0.80 eV, against a bar of 0.40 and 1.71 for predicting no change", "least_change_taken_as_resolved": "0.8 eV"}}, "failed": {"a barrier's change between two metals on one substrate": "an error of 0.44 eV, against a bar of 0.40 and 0.38 for predicting no change", "work of separation": "an error in a change of 1.04 J/m², against a bar of 0.45 and 0.54 for predicting no change"}}, "known_limit": "Against measurements of liquid metals on crystals with a gap, this method's works of separation did worse than predicting no change. They are those of ideal, clean faces, and can be many times the measured ones, above all on diamond, SiC and nitrides. Our DFT code often warns that a k-mesh, which is shifted off Γ, lacks the crystal's symmetry. For 107 bulk crystals with that warning, the HSE06 gaps were within 0.1 eV of VASP's. Its effect on the slabs is untested.", "warnings": ["Nothing tests how far the two crystals would react in time, or whether this interface could be grown. Other faces, endings or oxygen contents can give very different values."], "caution": "Some of these results are doubtful; see the notes after them.", "substrate": {"formula": "AgAlTe2", "space_group": "I-42d", "lattice_lengths_A": [6.338, 6.338, 12.03], "face": "(110)", "cells_in_the_ending": 1, "outer_planes_before_relaxing": "AgAlTe₂, AgAlTe₂ at 2.3 Å", "on_the_relaxed_bare_face": "each element's outermost atom lies at a depth of 0.0 Å for Te, 1.2 Å for Al and 1.3 Å for Ag", "hse06_gap_eV": 1.96, "r2scan_rvv10_gap_without_spin_orbit_coupling_eV": 1.71, "spin_orbit_coupling_included": true, "bare_ionisation_energy_eV": 5.51, "bare_electron_affinity_eV": 3.55}, "film": {"formula": "YZn", "space_group": "Pm-3m", "lattice_lengths_A": [3.553, 3.553, 3.553], "face": "(110)", "cells_in_the_ending": 1, "outer_planes_before_relaxing": "YZn, YZn at 2.5 Å", "on_the_relaxed_bare_face": "each element's outermost atom lies at a depth of 0.0 Å for Y and 0.1 Å for Zn", "note": "The lattice lengths are the unstrained crystal's, and the bare levels the strained film's.", "bare_work_function_eV": 3.72}, "fit": "6 cells of YZn(110) on 2 of AgAlTe₂(110), with [1-12] along [1-10], in 107.8 Å² and 132 atoms; the film is strained by +3.0% and −2.3% in the plane and −0.4% along its normal", "values": {"electron_barrier_eV": 0.75, "hole_barrier_eV": 1.21, "work_of_separation_J_per_m2": 1.61, "shortest_distance_across_A": 2.45, "interface_dipole_eV": -0.58}, "standard_errors": {}, "definitions": {"electron_barrier_eV": "The substrate's conduction edge less the Fermi level.", "hole_barrier_eV": "The Fermi level less the substrate's valence edge.", "work_of_separation_J_per_m2": "The energy to part the interface into two relaxed slabs, with the film still strained.", "shortest_distance_across_A": "The shortest distance between an atom of the substrate and one of the film.", "interface_dipole_eV": "How far joining raises the film's levels against the substrate's, from where a common vacuum level puts them."}, "search": ["the learned potential PET-MAD, with D3's dispersion, relaxed 32 placings, and has a work of separation of 1.64 J/m² for this one", "AgAlTe₂ ends, before relaxing and in one cell of its face, in AgAlTe₂, AgAlTe₂ at 2.3 Å", "YZn ends, before relaxing and in one cell of its face, in YZn, YZn at 2.5 Å"], "other_endings": [], "bonding": "shortest distance across 2.45 Å (Zn–Al, the film's atom first); contacts within 1.17 times their covalent radii and 0.7 Å of both atoms' shortest: Zn–Al 1.9 per nm² at 2.45–2.60 Å, Zn–Ag 1.9 per nm² at 2.49–2.54 Å, Zn–Te 1.9 per nm² at 2.68–2.72 Å, Y–Te 7.4 per nm² at 3.05–3.32 Å, Y–Al 0.9 per nm² at 3.07 Å, Y–Ag 1.9 per nm² at 3.09–3.12 Å", "structure": {"cell_A": [[5.355, 7.187, 0.0], [-9.647, 7.187, 0.0], [0.0, 0.0, 44.8]], "symbols": "Te Ag Al Te Te Ag Al Te Te Ag Al Te Te Ag Al Te Te Ag Al Te Te Ag Al Te Te Ag Al Te Te Ag Al Te Te Ag Al Te Te Ag Al Te Te Ag Al Te Te Ag Al Te Te Ag Al Te Te Ag Al Te Te Ag Al Te Te Ag Al Te Te Ag Al Te Te Ag Al Te Y Zn Y Zn Y Zn Y Zn Y Zn Y Zn Y Zn Y Zn Y Zn Y Zn Y Zn Y Zn Y Zn Y Zn Y Zn Y Zn Y Zn Y Zn Y Zn Y Zn Y Zn Y Zn Y Zn Y Zn Y Zn Y Zn Y Zn Y Zn Y Zn Y Zn", "substrate_atoms": 72, "positions_from_the_learned_potential_A": [[0.2, 2.84, 7.0], [-0.34, 0.5, 8.26], [2.14, 3.8, 8.26], [2.62, 6.29, 7.64], [-5.67, 9.89, 9.73], [-0.66, 3.46, 9.55], [-5.91, 7.27, 9.82], [-0.85, 6.29, 9.97], [2.86, 6.36, 11.96], [-6.97, 10.78, 12.05], [0.0, 0.0, 12.05], [0.08, 2.62, 12.14], [-0.99, 6.22, 14.2], [-5.9, 7.19, 14.29], [-1.07, 3.59, 14.29], [-5.71, 9.96, 14.38], [0.19, 2.77, 16.44], [0.0, 0.0, 16.53], [-6.97, 10.78, 16.53], [2.76, 6.22, 16.62], [-5.82, 9.81, 18.68], [-1.07, 3.59, 18.77], [-5.9, 7.19, 18.77], [-0.89, 6.36, 18.86], [2.87, 6.37, 20.92], [-6.9, 10.78, 21.06], [-0.01, 0.04, 20.98], [0.13, 2.65, 21.14], [-1.24, 6.14, 23.23], [-5.84, 7.39, 23.3], [-1.14, 3.51, 23.25], [-5.71, 10.13, 23.54], [0.05, 2.78, 25.53], [-4.04, 13.63, 25.62], [-5.33, 11.31, 26.0], [2.66, 6.31, 25.42], [-1.94, 10.03, 7.0], [-2.49, 7.69, 8.26], [-0.0, 10.99, 8.26], [-4.88, 6.29, 7.64], [-3.52, 2.7, 9.73], [-2.8, 10.65, 9.55], [1.59, 7.27, 9.82], [-8.35, 6.29, 9.97], [-4.64, 6.36, 11.96], [0.53, 10.78, 12.05], [-2.15, 7.19, 12.05], [-2.07, 9.81, 12.14], [-3.14, 13.4, 14.2], [1.6, 7.19, 14.29], [-3.22, 10.78, 14.29], [-3.56, 2.77, 14.38], [-1.96, 9.96, 16.44], [-2.15, 7.19, 16.53], [0.53, 10.78, 16.53], [-4.74, 6.22, 16.62], [1.68, 9.81, 18.68], [-3.22, 10.78, 18.77], [1.6, 7.19, 18.77], [-8.39, 6.36, 18.86], [-4.66, 6.44, 20.96], [-4.8, 3.68, 20.96], [-2.16, 7.18, 20.98], [-2.0, 9.78, 21.04], [-3.02, 13.42, 23.06], [1.33, 7.15, 23.1], [-3.24, 10.77, 23.09], [-3.62, 2.71, 23.27], [-1.91, 9.96, 25.26], [-0.42, 6.97, 25.82], [0.67, 10.55, 25.62], [-4.62, 6.29, 25.6], [-7.99, 8.26, 37.8], [-5.41, 10.06, 37.72], [-5.49, 8.26, 35.3], [1.74, 2.87, 35.37], [-8.0, 8.26, 32.83], [-5.41, 10.06, 32.83], [-5.45, 8.21, 30.34], [1.72, 2.55, 29.87], [-7.16, 8.19, 26.82], [-5.39, 10.06, 28.11], [-3.17, 4.66, 37.8], [-0.58, 6.46, 37.72], [-0.67, 4.67, 35.3], [-3.08, 6.47, 35.37], [-3.17, 4.67, 32.83], [-0.58, 6.47, 32.83], [-0.61, 4.58, 30.43], [-3.03, 6.33, 30.01], [-2.52, 4.57, 27.46], [-0.54, 6.52, 28.29], [1.83, 4.66, 37.8], [4.42, 6.46, 37.72], [-5.32, 11.86, 35.3], [1.92, 6.47, 35.37], [1.83, 4.67, 32.83], [4.42, 6.47, 32.83], [-5.38, 11.95, 30.34], [1.78, 6.46, 30.18], [1.58, 4.57, 27.64], [5.1, 6.91, 28.08], [-2.99, 8.26, 37.8], [-0.41, 10.06, 37.72], [-0.49, 8.26, 35.3], [-2.9, 10.06, 35.37], [-2.99, 8.26, 32.83], [-0.41, 10.06, 32.83], [-0.54, 8.37, 30.41], [-3.02, 10.06, 30.19], [-2.96, 8.18, 27.58], [0.17, 10.4, 28.17], [2.01, 8.26, 37.8], [-0.76, 2.87, 37.72], [-0.85, 1.08, 35.3], [-3.26, 2.87, 35.37], [2.01, 8.26, 32.83], [-0.76, 2.87, 32.83], [-0.92, 1.03, 30.49], [-3.28, 2.97, 30.15], [2.1, 8.2, 27.74], [-0.47, 2.37, 28.18], [-2.82, 11.85, 37.8], [-5.58, 6.46, 37.72], [-5.67, 4.67, 35.3], [-8.08, 6.47, 35.37], [-2.82, 11.86, 32.83], [-5.58, 6.47, 32.83], [-5.71, 4.67, 30.51], [-8.08, 6.62, 30.08], [-2.64, 11.83, 27.71], [-5.27, 6.09, 28.2]], "relaxed_positions_A": [[0.2, 2.84, 7.0], [-0.34, 0.5, 8.26], [2.14, 3.8, 8.26], [2.62, 6.29, 7.64], [-5.67, 9.89, 9.73], [-0.66, 3.46, 9.55], [-5.91, 7.27, 9.82], [-0.85, 6.29, 9.97], [2.86, 6.36, 11.96], [-6.97, 10.78, 12.05], [0.0, 0.0, 12.05], [0.08, 2.62, 12.14], [-0.99, 6.22, 14.2], [-5.9, 7.19, 14.29], [-1.07, 3.59, 14.29], [-5.71, 9.96, 14.38], [0.19, 2.77, 16.44], [0.0, 0.0, 16.53], [-6.97, 10.78, 16.53], [2.76, 6.22, 16.62], [-5.82, 9.81, 18.68], [-1.07, 3.59, 18.77], [-5.9, 7.19, 18.77], [-0.89, 6.36, 18.86], [2.86, 6.37, 20.93], [-6.9, 10.78, 21.08], [-0.0, 0.04, 21.0], [0.11, 2.65, 21.14], [-1.25, 6.14, 23.23], [-5.81, 7.45, 23.28], [-1.14, 3.5, 23.28], [-5.72, 10.17, 23.57], [0.19, 2.82, 25.49], [-4.01, 13.62, 25.6], [-5.37, 11.34, 26.07], [2.71, 6.34, 25.42], [-1.94, 10.03, 7.0], [-2.49, 7.69, 8.26], [-0.0, 10.99, 8.26], [-4.88, 6.29, 7.64], [-3.52, 2.7, 9.73], [-2.8, 10.65, 9.55], [1.59, 7.27, 9.82], [-8.35, 6.29, 9.97], [-4.64, 6.36, 11.96], [0.53, 10.78, 12.05], [-2.15, 7.19, 12.05], [-2.07, 9.81, 12.14], [-3.14, 13.4, 14.2], [1.6, 7.19, 14.29], [-3.22, 10.78, 14.29], [-3.56, 2.77, 14.38], [-1.96, 9.96, 16.44], [-2.15, 7.19, 16.53], [0.53, 10.78, 16.53], [-4.74, 6.22, 16.62], [1.68, 9.81, 18.68], [-3.22, 10.78, 18.77], [1.6, 7.19, 18.77], [-8.39, 6.36, 18.86], [-4.65, 6.43, 20.95], [-4.78, 3.68, 21.0], [-2.15, 7.19, 20.99], [-2.0, 9.8, 21.04], [-2.99, 13.42, 23.04], [1.31, 7.13, 23.13], [-3.24, 10.78, 23.11], [-3.63, 2.71, 23.32], [-1.9, 9.93, 25.24], [-0.42, 6.79, 25.87], [0.63, 10.66, 25.65], [-4.65, 6.32, 25.63], [-7.96, 8.24, 37.83], [-5.37, 10.03, 37.74], [-5.46, 8.24, 35.33], [1.78, 2.85, 35.39], [-7.96, 8.24, 32.85], [-5.37, 10.04, 32.85], [-5.41, 8.22, 30.37], [1.76, 2.52, 29.8], [-7.16, 8.26, 26.85], [-5.33, 10.02, 28.14], [-3.13, 4.64, 37.83], [-0.55, 6.44, 37.74], [-0.64, 4.65, 35.33], [-3.04, 6.44, 35.39], [-3.14, 4.65, 32.85], [-0.55, 6.44, 32.85], [-0.6, 4.54, 30.45], [-2.99, 6.4, 30.06], [-2.7, 4.58, 27.67], [-0.57, 6.5, 28.34], [1.87, 4.64, 37.83], [4.45, 6.44, 37.74], [-5.28, 11.84, 35.33], [1.96, 6.44, 35.39], [1.86, 4.65, 32.85], [4.45, 6.44, 32.85], [-5.37, 11.95, 30.36], [1.78, 6.45, 30.24], [1.55, 4.62, 27.67], [5.01, 6.85, 28.03], [-2.96, 8.24, 37.83], [-0.37, 10.03, 37.74], [-0.46, 8.24, 35.33], [-2.87, 10.04, 35.39], [-2.96, 8.24, 32.85], [-0.37, 10.04, 32.85], [-0.54, 8.36, 30.45], [-3.01, 10.07, 30.19], [-2.95, 8.21, 27.62], [0.05, 10.31, 28.16], [2.04, 8.24, 37.83], [-0.72, 2.85, 37.74], [-0.81, 1.05, 35.33], [-3.22, 2.85, 35.39], [2.04, 8.24, 32.85], [-0.72, 2.85, 32.85], [-0.85, 1.02, 30.45], [-3.29, 2.86, 30.2], [2.07, 8.17, 27.78], [-0.51, 2.4, 28.08], [-2.78, 11.83, 37.83], [-5.55, 6.44, 37.74], [-5.64, 4.65, 35.33], [-8.04, 6.44, 35.39], [-2.78, 11.83, 32.85], [-5.55, 6.44, 32.85], [-5.65, 4.64, 30.5], [-8.01, 6.62, 30.04], [-2.61, 11.85, 27.71], [-5.32, 6.15, 28.22]], "largest_force_eV_per_A": 0.024}, "notes_on_the_results": {"warnings": ["The joined cell has rearranged, moving an atom of Ag in AgAlTe₂ by 1.8 Å and an atom of Y in YZn by 1.3 Å, and another search could end elsewhere.", "The crystals have begun to react or mix, and the values include that. These atoms have lost at least half of their shortest bonds to their own crystal, and are bonded to the other: 1 Te of AgAlTe₂ (from Al to Zn)."]}, "run_times": ["structure search with the learned potential PET-MAD and D3 (132 atoms): 251 s on 16 vCPUs (Intel Xeon).", "r²SCAN+rVV10 potentials and edges of a bulk crystal in our DFT code (8 atoms): 5 s on 16 vCPUs (AMD EPYC).", "HSE06 band edges of a bulk crystal in our DFT code (8 atoms): 17 s on 16 vCPUs (AMD EPYC).", "r²SCAN+rVV10 relaxation of a slab in our DFT code, 3 runs (60 to 132 atoms): 33 to 413 s each on 16 vCPUs (Intel Xeon).", "r²SCAN+rVV10 single point of a slab in our DFT code (132 atoms): 174 s on 60 vCPUs (Intel Xeon).", "r²SCAN+rVV10 single point of a slab in our DFT code, 2 runs (60 to 72 atoms): 64 to 127 s each on 16 vCPUs (Intel Xeon)."]}